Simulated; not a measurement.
{"material": "P6₃/mmc Tb(0001) on P3m1 CuScS₂(11-20)", "family": "metals on semiconductors and insulators", "design": {"substrate": "CuScS2", "film": "Tb", "fit": 1}, "method": "One abrupt interface between two stoichiometric slabs in vacuum, at 0 K, with the film strained to the substrate. Indices are on the axes of each space group's standard setting. Each crystal was relaxed beforehand in r²SCAN+rVV10 in VASP. The learned potential PET-MAD ranked its faces and endings, and with D3 chose the arrangement, and but for magnetic metals and some other magnets set the film's thinning and inner displacements and each slab's far face, which DFT holds as they are. r²SCAN+rVV10 in our DFT code (PAW, 480 eV, dipole correction) relaxed up to 6 Å on each side of the interface, and the same atoms of each slab alone, for up to three pairs of endings. The values are those of the pair with the highest work of separation less the cost of its two cuts, which is the potential's less what the bare slabs gain in DFT. Band edges are those of the unstrained bulk crystals in HSE06, plus any spin–orbit shift from r²SCAN in VASP, lined up by the atoms' potentials in each slab's middle, and followed to the interface along any field there.", "check_against_measurements": {"summary": "The barriers were compared with published measurements on 249 pairs, whatever face was measured and with a pair's two barriers related by its measured gap, and were 0.45 eV off for electrons and 0.53 for holes (root mean square), with the largest misses on wide gaps. Their differences between two substrates under one metal beat predicting none, though for electrons only narrowly without the gaps of over 5 eV, but those between two metals on one substrate didn't: they were 0.44 eV off against 0.38, though 70% of those measured at 0.2 eV or more had the right sign. The works were compared with those of 62 pairs, mostly from liquid drops on ceramics or glass and then raised by 28% (the median by which the solid metals' calculated surface energies exceed their liquids' measured surface tensions), and were 0.76 J/m² too high on average, most of all on nitrides, SiC and diamond, and their differences were worse than predicting none (1.04 against 0.54 J/m²). The dipole is unchecked. Where two metals' barriers were calculated to differ by 0.65 eV or more, the measured difference was typically a third of that, so a ranking of metals is the calculation's, and may not hold in real contacts. The 25 electron barriers that were calculated at 0.6 eV or less, with 1.5 eV or more for holes, were 0.5 eV too low on average. About a fifth of the library was added after this comparison: most of its magnets, ordered alloys and semimetals, every crystal of over 24 atoms, and those with Pr, Nd or a noble gas. Eleven electron barriers with those metals, seven of them Cr's, were then 0.77 eV off, or 0.43 without Cr on BN, which was 2.2 eV too low. Three more were stopped unfinished.", "properties": {"electron barrier": {"bar": "missed, with an error in a change of substrate of 0.63 eV, against a bar of 0.40 and 1.31 for predicting no change", "least_change_taken_as_resolved": "0.65 eV"}, "hole barrier": {"bar": "missed, with an error in a change of substrate of 0.80 eV, against a bar of 0.40 and 1.71 for predicting no change", "least_change_taken_as_resolved": "0.8 eV"}}, "failed": {"a barrier's change between two metals on one substrate": "an error of 0.44 eV, against a bar of 0.40 and 0.38 for predicting no change", "work of separation": "an error in a change of 1.04 J/m², against a bar of 0.45 and 0.54 for predicting no change"}}, "known_limit": "Against measurements of liquid metals on crystals with a gap, this method's works of separation did worse than predicting no change. They are those of ideal, clean faces, and can be many times the measured ones, above all on diamond, SiC and nitrides. Where our DFT code holds a lanthanide's 4f shell in the core, it uses pslibrary's PAW files with an added f projector. That projector was set by agreement with VASP, so a repeat in VASP isn't wholly independent.", "warnings": ["The 4f electrons of Tb are held in the core, as for a trivalent atom, by pslibrary's PAW files with an added f projector that was set by agreement with VASP.", "Nothing tests how far the two crystals would react in time, or whether this interface could be grown. Other faces, endings or oxygen contents can give very different values."], "substrate": {"formula": "CuScS2", "space_group": "P3m1", "lattice_lengths_A": [3.725, 3.725, 5.982], "face": "(11-20)", "cells_in_the_ending": 1, "outer_planes_before_relaxing": "CuScS₂, CuScS₂ at 1.9 Å", "on_the_relaxed_bare_face": "each element's outermost atom lies at a depth of 0.0 Å for S, 0.4 Å for Sc and 0.6 Å for Cu", "hse06_gap_eV": 1.85, "r2scan_rvv10_gap_without_spin_orbit_coupling_eV": 1.05, "spin_orbit_coupling_included": true, "bare_ionisation_energy_eV": 5.45, "bare_electron_affinity_eV": 3.6}, "film": {"formula": "Tb", "space_group": "P6_3/mmc", "lattice_lengths_A": [3.636, 3.636, 5.632], "face": "(0001)", "cells_in_the_ending": 1, "outer_planes_before_relaxing": "Tb, Tb at 2.8 Å", "note": "The lattice lengths are the unstrained crystal's, and the bare levels the strained film's.", "bare_work_function_eV": 3.34}, "fit": "10 cells of Tb(0001) on 3 of CuScS₂(11-20), with [1-100] along [1-100], in 115.8 Å² and 194 atoms; the film is strained by +2.4% and −1.3% in the plane and −0.3% along its normal", "values": {"electron_barrier_eV": 0.37, "hole_barrier_eV": 1.48, "work_of_separation_J_per_m2": 2.01, "shortest_distance_across_A": 2.64, "interface_dipole_eV": -0.63}, "standard_errors": {}, "definitions": {"electron_barrier_eV": "The substrate's conduction edge less the Fermi level.", "hole_barrier_eV": "The Fermi level less the substrate's valence edge.", "work_of_separation_J_per_m2": "The energy to part the interface into two relaxed slabs, with the film still strained.", "shortest_distance_across_A": "The shortest distance between an atom of the substrate and one of the film.", "interface_dipole_eV": "How far joining raises the film's levels against the substrate's, from where a common vacuum level puts them."}, "search": ["the learned potential PET-MAD, with D3's dispersion, relaxed 32 placings, and has a work of separation of 2.03 J/m² for this one", "CuScS₂ ends, before relaxing and in one cell of its face, in CuScS₂, CuScS₂ at 1.9 Å", "Tb ends, before relaxing and in one cell of its face, in Tb, Tb at 2.8 Å", "the potential has no spin, and was given Y in place of Tb"], "other_endings": [], "bonding": "shortest distance across 2.64 Å (Tb–S, the film's atom first); contacts within 1.17 times their covalent radii and 0.7 Å of both atoms' shortest: Tb–S 12.1 per nm² at 2.64–3.20 Å, Tb–Cu 7.8 per nm² at 2.82–3.32 Å, Tb–Sc 3.5 per nm² at 3.05–3.36 Å", "structure": {"cell_A": [[0.0, 6.451, 0.0], [-17.947, 0.0, 0.0], [0.0, 0.0, 48.0]], "symbols": "Cu Sc S S Cu Sc S S Cu Sc S S Cu Sc S S Cu Sc S S Cu Sc S S Cu Sc S S Cu Sc S S Cu Sc S S Cu Sc S S Cu Sc S S Cu Sc S S Cu Sc S S Cu Sc S S Cu Sc S S Cu Sc S S Cu Sc S S Cu Sc S S Cu Sc S S Cu Sc S S Cu Sc S S Cu Sc S S Cu Sc S S Cu Sc S S Cu Sc S S Cu Sc S S Cu Sc S S Cu Sc S S Cu Sc S S Cu Sc S S Cu Sc S S Cu Sc S S Cu Sc S S Cu Sc S S Cu Sc S S Cu Sc S S Tb Tb Tb Tb Tb Tb Tb Tb Tb Tb Tb Tb Tb Tb Tb Tb Tb Tb Tb Tb Tb Tb Tb Tb Tb Tb Tb Tb Tb Tb Tb Tb Tb Tb Tb Tb Tb Tb Tb Tb Tb Tb Tb Tb Tb Tb Tb Tb Tb Tb", "substrate_atoms": 144, "positions_from_the_learned_potential_A": [[-5.75, 3.69, 7.56], [-8.43, 1.04, 7.34], [-9.72, 3.06, 6.89], [-7.01, 5.47, 6.97], [-6.09, 6.39, 8.84], [-8.47, 4.26, 8.72], [-9.82, 6.4, 8.98], [-6.84, 2.17, 8.89], [-6.02, 3.25, 10.78], [-8.43, 1.07, 10.82], [-9.75, 3.23, 10.75], [-6.91, 5.38, 10.77], [-6.05, 0.0, 12.62], [-8.44, 4.3, 12.62], [-9.78, 0.0, 12.62], [-6.88, 2.15, 12.62], [-6.05, 3.23, 14.48], [-8.44, 1.08, 14.48], [-9.78, 3.23, 14.48], [-6.88, 5.38, 14.48], [-6.05, 0.0, 16.35], [-8.44, 4.3, 16.35], [-9.78, 0.0, 16.35], [-6.88, 2.15, 16.35], [-6.05, 3.23, 18.21], [-8.44, 1.08, 18.21], [-9.78, 3.23, 18.21], [-6.88, 5.38, 18.21], [-6.05, 0.0, 20.07], [-8.44, 4.3, 20.07], [-9.78, 0.0, 20.07], [-6.88, 2.15, 20.07], [-6.05, 3.23, 21.93], [-8.44, 1.08, 21.93], [-9.78, 3.23, 21.93], [-6.88, 5.38, 21.93], [-6.02, 6.43, 23.78], [-8.4, 4.26, 23.72], [-9.78, 6.39, 23.79], [-6.89, 2.09, 23.77], [-6.04, 3.18, 25.6], [-8.42, 0.98, 25.59], [-9.77, 3.1, 25.56], [-6.86, 5.33, 25.61], [-6.45, 6.13, 27.82], [-8.29, 4.11, 27.25], [-9.84, 6.07, 27.85], [-6.91, 2.02, 27.37], [-17.71, 3.69, 7.56], [-2.44, 1.04, 7.34], [-3.74, 3.06, 6.89], [-1.03, 5.47, 6.97], [-0.11, 6.39, 8.84], [-2.48, 4.26, 8.72], [-3.84, 6.4, 8.98], [-0.86, 2.17, 8.89], [-0.04, 3.25, 10.78], [-2.45, 1.07, 10.82], [-3.77, 3.23, 10.75], [-0.93, 5.38, 10.77], [-0.07, 0.0, 12.62], [-2.45, 4.3, 12.62], [-3.8, 0.0, 12.62], [-0.9, 2.15, 12.62], [-0.07, 3.23, 14.48], [-2.45, 1.08, 14.48], [-3.8, 3.23, 14.48], [-0.9, 5.38, 14.48], [-0.07, 0.0, 16.35], [-2.45, 4.3, 16.35], [-3.8, 0.0, 16.35], [-0.9, 2.15, 16.35], [-0.07, 3.23, 18.21], [-2.45, 1.08, 18.21], [-3.8, 3.23, 18.21], [-0.9, 5.38, 18.21], [-0.07, 0.0, 20.07], [-2.45, 4.3, 20.07], [-3.8, 0.0, 20.07], [-0.9, 2.15, 20.07], [-0.07, 3.23, 21.93], [-2.45, 1.08, 21.93], [-3.8, 3.23, 21.93], [-0.9, 5.38, 21.93], [-0.06, 0.04, 23.78], [-2.42, 4.3, 23.72], [-3.77, 0.0, 23.83], [-0.87, 2.19, 23.88], [-0.05, 3.26, 25.83], [-2.45, 1.1, 25.68], [-3.82, 3.2, 25.58], [-0.84, 5.46, 25.68], [-17.85, 5.5, 27.88], [-2.48, 4.41, 27.26], [-3.99, 6.39, 27.6], [-1.14, 2.29, 27.68], [-11.73, 3.69, 7.56], [-14.41, 1.04, 7.34], [-15.7, 3.06, 6.89], [-13.0, 5.47, 6.97], [-12.08, 6.39, 8.84], [-14.45, 4.26, 8.72], [-15.81, 6.4, 8.98], [-12.83, 2.17, 8.89], [-12.0, 3.25, 10.78], [-14.41, 1.07, 10.82], [-15.74, 3.23, 10.75], [-12.89, 5.38, 10.77], [-12.03, 0.0, 12.62], [-14.42, 4.3, 12.62], [-15.77, 0.0, 12.62], [-12.86, 2.15, 12.62], [-12.03, 3.23, 14.48], [-14.42, 1.08, 14.48], [-15.77, 3.23, 14.48], [-12.86, 5.38, 14.48], [-12.03, 0.0, 16.35], [-14.42, 4.3, 16.35], [-15.77, 0.0, 16.35], [-12.86, 2.15, 16.35], [-12.03, 3.23, 18.21], [-14.42, 1.08, 18.21], [-15.77, 3.23, 18.21], [-12.86, 5.38, 18.21], [-12.03, 0.0, 20.07], [-14.42, 4.3, 20.07], [-15.77, 0.0, 20.07], [-12.86, 2.15, 20.07], [-12.03, 3.23, 21.93], [-14.42, 1.08, 21.93], [-15.77, 3.23, 21.93], [-12.86, 5.38, 21.93], [-12.02, 0.1, 23.69], [-14.43, 4.33, 23.74], [-15.75, 0.05, 23.88], [-12.88, 2.21, 23.84], [-12.01, 3.36, 25.61], [-14.39, 1.14, 25.67], [-15.72, 3.27, 25.75], [-12.77, 5.54, 25.6], [-12.15, 0.12, 27.58], [-14.21, 4.47, 27.34], [-15.66, 0.11, 27.79], [-12.47, 2.56, 27.73], [-6.69, 1.53, 41.11], [-4.89, 0.41, 38.38], [-6.69, 1.52, 35.53], [-4.86, 0.39, 32.64], [-6.71, 1.68, 29.98], [-10.28, 1.53, 41.11], [-8.48, 0.41, 38.38], [-10.28, 1.52, 35.53], [-8.55, 0.51, 32.72], [-10.34, 1.62, 29.57], [-8.48, 4.76, 41.11], [-6.69, 3.63, 38.38], [-8.49, 4.74, 35.53], [-6.67, 3.71, 32.78], [-8.39, 5.04, 30.16], [-13.87, 1.53, 41.11], [-12.07, 0.41, 38.38], [-13.87, 1.52, 35.53], [-12.06, 0.41, 32.56], [-13.9, 1.33, 29.68], [-12.07, 4.76, 41.11], [-10.28, 3.63, 38.38], [-12.07, 4.74, 35.53], [-10.3, 3.63, 32.65], [-11.92, 4.71, 29.73], [-17.46, 1.53, 41.11], [-15.66, 0.41, 38.38], [-17.46, 1.52, 35.53], [-15.68, 0.38, 32.67], [-17.41, 1.45, 29.62], [-15.66, 4.76, 41.11], [-13.87, 3.63, 38.38], [-15.66, 4.74, 35.53], [-13.84, 3.62, 32.59], [-15.88, 4.77, 30.02], [-3.1, 1.53, 41.11], [-1.31, 0.41, 38.38], [-3.1, 1.52, 35.53], [-1.3, 0.44, 32.65], [-3.02, 1.5, 29.61], [-1.31, 4.76, 41.11], [-17.46, 3.63, 38.38], [-1.31, 4.74, 35.53], [-17.46, 3.54, 32.75], [-1.28, 4.61, 30.19], [-4.9, 4.76, 41.11], [-3.1, 3.63, 38.38], [-4.9, 4.74, 35.53], [-3.17, 3.58, 32.7], [-4.89, 4.81, 29.8]], "relaxed_positions_A": [[-5.75, 3.69, 7.56], [-8.43, 1.04, 7.34], [-9.72, 3.06, 6.89], [-7.01, 5.47, 6.97], [-6.09, 6.39, 8.84], [-8.47, 4.26, 8.72], [-9.82, 6.4, 8.98], [-6.84, 2.17, 8.89], [-6.02, 3.25, 10.78], [-8.43, 1.07, 10.82], [-9.75, 3.23, 10.75], [-6.91, 5.38, 10.77], [-6.05, 0.0, 12.62], [-8.44, 4.3, 12.62], [-9.78, 0.0, 12.62], [-6.88, 2.15, 12.62], [-6.05, 3.23, 14.48], [-8.44, 1.08, 14.48], [-9.78, 3.23, 14.48], [-6.88, 5.38, 14.48], [-6.05, 0.0, 16.35], [-8.44, 4.3, 16.35], [-9.78, 0.0, 16.35], [-6.88, 2.15, 16.35], [-6.05, 3.23, 18.21], [-8.44, 1.08, 18.21], [-9.78, 3.23, 18.21], [-6.88, 5.38, 18.21], [-6.05, 0.0, 20.07], [-8.44, 4.3, 20.07], [-9.78, 0.0, 20.07], [-6.88, 2.15, 20.07], [-6.05, 3.23, 21.93], [-8.44, 1.08, 21.93], [-9.78, 3.23, 21.93], [-6.88, 5.38, 21.93], [-6.02, 6.43, 23.78], [-8.41, 4.25, 23.75], [-9.78, 6.39, 23.77], [-6.9, 2.1, 23.76], [-6.05, 3.2, 25.58], [-8.48, 0.94, 25.67], [-9.79, 3.09, 25.57], [-6.87, 5.34, 25.6], [-6.43, 6.14, 27.78], [-8.31, 4.1, 27.27], [-9.81, 6.13, 27.79], [-6.87, 2.02, 27.34], [-17.71, 3.69, 7.56], [-2.44, 1.04, 7.34], [-3.74, 3.06, 6.89], [-1.03, 5.47, 6.97], [-0.11, 6.39, 8.84], [-2.48, 4.26, 8.72], [-3.84, 6.4, 8.98], [-0.86, 2.17, 8.89], [-0.04, 3.25, 10.78], [-2.45, 1.07, 10.82], [-3.77, 3.23, 10.75], [-0.93, 5.38, 10.77], [-0.07, 0.0, 12.62], [-2.45, 4.3, 12.62], [-3.8, 0.0, 12.62], [-0.9, 2.15, 12.62], [-0.07, 3.23, 14.48], [-2.45, 1.08, 14.48], [-3.8, 3.23, 14.48], [-0.9, 5.38, 14.48], [-0.07, 0.0, 16.35], [-2.45, 4.3, 16.35], [-3.8, 0.0, 16.35], [-0.9, 2.15, 16.35], [-0.07, 3.23, 18.21], [-2.45, 1.08, 18.21], [-3.8, 3.23, 18.21], [-0.9, 5.38, 18.21], [-0.07, 0.0, 20.07], [-2.45, 4.3, 20.07], [-3.8, 0.0, 20.07], [-0.9, 2.15, 20.07], [-0.07, 3.23, 21.93], [-2.45, 1.08, 21.93], [-3.8, 3.23, 21.93], [-0.9, 5.38, 21.93], [-0.04, 0.03, 23.77], [-2.41, 4.3, 23.76], [-3.77, -0.01, 23.81], [-0.89, 2.17, 23.84], [-0.07, 3.22, 25.81], [-2.48, 1.08, 25.7], [-3.82, 3.2, 25.58], [-0.84, 5.45, 25.67], [-17.84, 5.52, 27.87], [-2.44, 4.39, 27.26], [-3.96, 6.36, 27.6], [-1.14, 2.23, 27.63], [-11.73, 3.69, 7.56], [-14.41, 1.04, 7.34], [-15.7, 3.06, 6.89], [-13.0, 5.47, 6.97], [-12.08, 6.39, 8.84], [-14.45, 4.26, 8.72], [-15.81, 6.4, 8.98], [-12.83, 2.17, 8.89], [-12.0, 3.25, 10.78], [-14.41, 1.07, 10.82], [-15.74, 3.23, 10.75], [-12.89, 5.38, 10.77], [-12.03, 0.0, 12.62], [-14.42, 4.3, 12.62], [-15.77, 0.0, 12.62], [-12.86, 2.15, 12.62], [-12.03, 3.23, 14.48], [-14.42, 1.08, 14.48], [-15.77, 3.23, 14.48], [-12.86, 5.38, 14.48], [-12.03, 0.0, 16.35], [-14.42, 4.3, 16.35], [-15.77, 0.0, 16.35], [-12.86, 2.15, 16.35], [-12.03, 3.23, 18.21], [-14.42, 1.08, 18.21], [-15.77, 3.23, 18.21], [-12.86, 5.38, 18.21], [-12.03, 0.0, 20.07], [-14.42, 4.3, 20.07], [-15.77, 0.0, 20.07], [-12.86, 2.15, 20.07], [-12.03, 3.23, 21.93], [-14.42, 1.08, 21.93], [-15.77, 3.23, 21.93], [-12.86, 5.38, 21.93], [-12.01, 0.11, 23.68], [-14.43, 4.34, 23.8], [-15.73, 0.06, 23.87], [-12.88, 2.21, 23.81], [-12.03, 3.33, 25.61], [-14.36, 1.15, 25.75], [-15.75, 3.27, 25.73], [-12.79, 5.52, 25.56], [-12.14, 0.04, 27.57], [-14.24, 4.48, 27.34], [-15.7, 0.11, 27.77], [-12.56, 2.55, 27.7], [-6.7, 1.58, 41.03], [-4.91, 0.45, 38.31], [-6.7, 1.56, 35.46], [-4.86, 0.41, 32.59], [-6.77, 1.68, 29.96], [-10.29, 1.58, 41.03], [-8.5, 0.45, 38.31], [-10.29, 1.56, 35.46], [-8.55, 0.53, 32.7], [-10.39, 1.59, 29.58], [-8.5, 4.8, 41.03], [-6.7, 3.68, 38.31], [-8.5, 4.79, 35.46], [-6.66, 3.75, 32.77], [-8.4, 4.99, 30.19], [-13.88, 1.58, 41.03], [-12.08, 0.45, 38.31], [-13.88, 1.56, 35.46], [-12.05, 0.43, 32.59], [-13.91, 1.22, 29.66], [-12.08, 4.8, 41.03], [-10.29, 3.68, 38.31], [-12.09, 4.79, 35.46], [-10.29, 3.62, 32.67], [-11.9, 4.71, 29.74], [-17.47, 1.58, 41.03], [-15.67, 0.45, 38.31], [-17.47, 1.56, 35.46], [-15.67, 0.42, 32.67], [-17.37, 1.53, 29.64], [-15.67, 4.8, 41.03], [-13.88, 3.68, 38.31], [-15.67, 4.79, 35.46], [-13.84, 3.64, 32.57], [-15.95, 4.81, 30.07], [-3.11, 1.58, 41.03], [-1.32, 0.45, 38.31], [-3.11, 1.56, 35.46], [-1.29, 0.52, 32.61], [-3.01, 1.52, 29.6], [-1.32, 4.8, 41.03], [-17.47, 3.68, 38.31], [-1.32, 4.79, 35.46], [-17.45, 3.57, 32.76], [-1.37, 4.65, 30.24], [-4.91, 4.8, 41.03], [-3.11, 3.68, 38.31], [-4.91, 4.79, 35.46], [-3.2, 3.61, 32.74], [-4.93, 4.8, 29.78]], "largest_force_eV_per_A": 0.037}, "run_times": ["structure search with the learned potential PET-MAD and D3 (194 atoms): 215 s on 16 vCPUs (Intel Xeon).", "r²SCAN+rVV10 potentials and edges of a bulk crystal in our DFT code (4 atoms): 6 s on 16 vCPUs (AMD EPYC).", "HSE06 band edges of a bulk crystal in our DFT code (4 atoms): 11 s on 16 vCPUs (Intel Xeon).", "r²SCAN+rVV10 relaxation of a slab in our DFT code, 3 runs (50 to 194 atoms): 79 to 1,828 s each on 16 vCPUs (AMD EPYC, Intel Xeon).", "r²SCAN+rVV10 single point of a slab in our DFT code (194 atoms): 322 s on 60 vCPUs (Intel Xeon).", "r²SCAN+rVV10 single point of a slab in our DFT code, 2 runs (50 to 144 atoms): 74 to 171 s each on 16 vCPUs (AMD EPYC, Intel Xeon)."]}